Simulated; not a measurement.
{"formula": "La2Ni3AuSi4", "space_group": "P-4m2", "property": "orbital make-up of the electronic states", "method": {"name": "r²SCAN, with Löwdin's projections of the states", "program": "our DFT code", "known_error": "In our tests on 61 crystals, our DFT code and VASP agreed within 0.05 eV on a centre and 1 point on a share nine times in ten, but another choice of orbitals often changes a share by 10 to 60% of itself, and typically moves a centre by 0.1 eV, or by 0.3 for an early metal's d and 0.7 for a metal's p."}, "notes": ["Our DFT code projects the states on free atoms' orbitals, made orthogonal by Löwdin's method, and our own script averages over energy, so counts and shares are approximate.", "A shell's centre is the mean energy of the middle 80% of its filled states, over all its element's atoms, and its marks are the means around their 10% and 90% points. Its count includes its share of the bonds, so a formally empty shell has one too.", "Energies are from the Fermi level, and states are counted down to −12 eV, or −17 for La 5d and Si 3p. A shell may have gaps between its marks, so its centre is a mean and needn't be a level. Weight in a distant band can pull a mark far out, and the centre too.", "Densities of states are of both spins, and are converged to about 5%, except beside narrow peaks and in dips. Those at the Fermi level are averaged over about 0.1 eV, so beside a steep edge they take in its tail.", "The rest of the states lies in shells that aren't named, such as most elements' outer s, or in no orbital, as between the atoms. Most metals' empty p shells aren't projected on, so their neighbours' counts and shares take in part of that weight.", "The d shell of La is wide enough to take in part of the neighbours' states, so its weight in the filled states and at the Fermi level can be too high.", "The f shell of La is empty in the free atom, so its count is mixed in from other states, and its weight in the filled states and at the Fermi level depends much on the projection.", "These states are calculated without spin–orbit coupling, which would split Au 5d."], "values": {"filled_shells": {"La 5d": {"electrons_per_atom": 2.4, "centre_eV": -2.85, "lower_mark_eV": -8.1, "upper_mark_eV": -0.4}, "La 4f": {"electrons_per_atom": 0.2, "centre_eV": -2.04, "lower_mark_eV": -5.7, "upper_mark_eV": -0.3}, "Ni 3d": {"electrons_per_atom": 8.9, "centre_eV": -2.1, "lower_mark_eV": -3.5, "upper_mark_eV": -0.9}, "Au 5d": {"electrons_per_atom": 9.5, "centre_eV": -5.7, "lower_mark_eV": -7.0, "upper_mark_eV": -3.6}, "Si 3p": {"electrons_per_atom": 3.0, "centre_eV": -3.29, "lower_mark_eV": -7.6, "upper_mark_eV": -0.7}}, "states_at_the_fermi_level_per_eV_per_atom": 0.46, "mean_states_per_eV_per_atom_in_ranges_from_the_fermi_level": {"−1.5 to 0 eV": 0.79, "−0.3 to 0 eV": 0.56, "0 to 0.3 eV": 0.39, "0 to 1.5 eV": 0.33}, "shares_at_the_fermi_level_percent": {"Ni 3d": 30, "Si 3p": 28, "La 5d": 25, "La 4f": 3, "Au 5d": 3, "the rest": 10}, "states_at_the_fermi_level_per_eV_per_atom_of_its_element": {"La 5d": 0.58, "La 4f": 0.077, "Ni 3d": 0.46, "Au 5d": 0.14, "Si 3p": 0.32}}, "structure": {"cell": {"a": 4.141, "c": 9.829}, "sites": [["La", "2g", 0, 0.5, 0.2592], ["Ni", "1a", 0, 0, 0], ["Ni", "2g", 0, 0.5, 0.615], ["Au", "1b", 0.5, 0.5, 0], ["Si", "1c", 0.5, 0.5, 0.5], ["Si", "1d", 0, 0, 0.5], ["Si", "2g", 0, 0.5, 0.8584]], "relaxed_in": "r²SCAN", "starting_structure": "a guess, made by putting other elements into a known structure and scaling its cell"}, "ground_state": {"method": "r²SCAN", "program": "our DFT code", "energy_above_hull_meV_per_atom": 24, "magnetic_order": "none"}, "notes_on_the_results": {"notes": ["Within 1.5 eV of the Fermi level the density of states, per eV and atom and averaged over about 0.1 eV, is highest (1.08) at the lower end of that range. Within 1.5 eV of the Fermi level it is lowest (0.23) at +1.40 eV."]}, "run_times": {"this_property": ["Our DFT code, r²SCAN single point with density of states (10 atoms, 324 k-points, 1,792-point k-mesh for the density of states): 58 s on 16 vCPUs (AMD EPYC)."]}}